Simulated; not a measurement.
{"material": "Pm-3m LaAlO₃(110) on C2/c Nb₂O₅(100)", "family": "junctions of semiconductors and insulators", "design": {"substrate": "Nb2O5", "film": "LaAlO3 Pm-3m", "fit": 1}, "method": "One abrupt interface between two stoichiometric slabs in vacuum, at 0 K, with the film strained to the substrate. Indices are on the axes of each space group's standard setting. Each crystal was relaxed beforehand in r²SCAN+rVV10 in VASP. The learned potential PET-MAD ranked its faces and endings, and with D3 chose the arrangement, and but for magnetic metals and some other magnets set the film's thinning and inner displacements and each slab's far face, which DFT holds as they are. r²SCAN+rVV10 in our DFT code (PAW, 480 eV, dipole correction) relaxed up to 6 Å on each side of the interface, and the same atoms of each slab alone, for up to three pairs of endings. The values are those of the pair with the highest work of separation less the cost of its two cuts, which is the potential's less what the bare slabs gain in DFT. Band edges are those of the unstrained bulk crystals in HSE06, plus any spin–orbit shift from r²SCAN in VASP, lined up by the atoms' potentials in each slab's middle, and followed to the interface along any field there.", "check_against_measurements": {"summary": "The valence offsets were compared with published measurements on 103 pairs, whatever face was measured, and the conduction offsets on 40, many of them derived from measured gaps. They were 0.91 and 0.93 eV off (root mean square). Half of the valence offsets were within 0.38 eV, but 19 missed by over 1 eV, and the worst by 3.9 eV. Sorted afterwards, those with a face that is said to be made neutral by a partly filled plane, or with a warning of a field, did no better than predicting no change, and those with a gap of over 6 eV were about 1.2 eV off. The work and the dipole are unchecked. About a fifth of the library was added after this comparison: most of its magnets, ordered alloys and semimetals, every crystal of over 24 atoms, and those with Pr, Nd or a noble gas.", "properties": {"valence offset": {"bar": "missed, with a mean error in a change of 0.92 eV, against a bar of 0.35 and 1.76 for predicting no change", "least_change_taken_as_resolved": "0.95 eV"}, "conduction offset": {"bar": "missed, with a mean error in a change of 0.70 eV, against a bar of 0.35 and 1.42 for predicting no change", "least_change_taken_as_resolved": "0.95 eV"}}}, "known_limit": "Our DFT code often warns that a k-mesh, which is shifted off Γ, lacks the crystal's symmetry. For 107 bulk crystals with that warning, the HSE06 gaps were within 0.1 eV of VASP's. Its effect on the slabs is untested.", "warnings": ["Nothing tests how far the two crystals would react in time, or whether this interface could be grown. Other faces, endings or oxygen contents can give very different values."], "caution": "Some of these results are doubtful; see the notes after them.", "substrate": {"formula": "Nb2O5", "space_group": "C2/c", "lattice_lengths_A": [12.77, 4.868, 5.545], "face": "(100)", "cells_in_the_ending": 1, "outer_planes_before_relaxing": "O₂, Nb₂ at 0.8 Å, O₂ at 1.2 Å, O₂ at 2.5 Å", "on_the_relaxed_bare_face": "each element's outermost atom lies at a depth of 0.0 Å for O and 1.0 Å for Nb", "hse06_gap_eV": 4.11, "r2scan_rvv10_gap_without_spin_orbit_coupling_eV": 3.09, "spin_orbit_coupling_included": true, "bare_ionisation_energy_eV": 8.83, "bare_electron_affinity_eV": 4.72}, "film": {"formula": "LaAlO3", "space_group": "Pm-3m", "lattice_lengths_A": [3.775, 3.775, 3.775], "face": "(110)", "cells_in_the_ending": 1, "outer_planes_before_relaxing": "O, LaAlO at 1.3 Å, O₂ at 2.7 Å (the cut goes through a plane of O₂, and leaves it partly filled, with O)", "on_the_relaxed_bare_face": "each element's outermost atom lies at a depth of 0.0 Å for O, 1.0 Å for La and 1.0 Å for Al", "note": "The lattice lengths are the unstrained crystal's, and the bare levels the strained film's.", "hse06_gap_eV": 4.87, "r2scan_rvv10_gap_without_spin_orbit_coupling_eV": 4.0, "spin_orbit_coupling_included": true, "bare_ionisation_energy_eV": 7.51, "bare_electron_affinity_eV": 2.64}, "fit": "4 cells of LaAlO₃(110) on 3 of Nb₂O₅(100), with [1-10] along [001], in 81.0 Å² and 266 atoms; the film is strained by +3.9% and −3.3% in the plane and +0.6% along its normal", "values": {"valence_offset_eV": 0.31, "conduction_offset_eV": 1.07, "work_of_separation_J_per_m2": 1.47, "shortest_distance_across_A": 1.88, "interface_dipole_eV": -1.01, "alignment": "staggered (type II), with the lower conduction edge in Nb₂O₅ and the higher valence edge in LaAlO₃"}, "standard_errors": {}, "definitions": {"valence_offset_eV": "The film's valence edge less the substrate's.", "conduction_offset_eV": "The film's conduction edge less the substrate's.", "work_of_separation_J_per_m2": "The energy to part the interface into two relaxed slabs, with the film still strained.", "shortest_distance_across_A": "The shortest distance between an atom of the substrate and one of the film.", "interface_dipole_eV": "How far joining raises the film's levels against the substrate's, from where a common vacuum level puts them."}, "search": ["the learned potential PET-MAD, with D3's dispersion, relaxed 32 placings, and has a work of separation of 1.50 J/m² for this one", "Nb₂O₅ ends, before relaxing and in one cell of its face, in O₂, Nb₂ at 0.8 Å, O₂ at 1.2 Å, O₂ at 2.5 Å", "LaAlO₃ ends, before relaxing and in one cell of its face, in O, LaAlO at 1.3 Å, O₂ at 2.7 Å (the cut goes through a plane of O₂, and leaves it partly filled, with O)"], "other_endings": [], "bonding": "shortest distance across 1.88 Å (Al–O, the film's atom first); contacts within 1.17 times their covalent radii and 0.7 Å of both atoms' shortest: Al–O 2.5 per nm² at 1.88–2.00 Å, O–Nb 3.7 per nm² at 1.92–2.01 Å, La–O 7.4 per nm² at 2.40–3.02 Å", "structure": {"cell_A": [[0.0, 5.545, 0.0], [-14.604, 0.0, 0.0], [0.0, 0.0, 50.4]], "symbols": "O O Nb Nb O O O O O O Nb Nb O O O O Nb Nb O O O O O O Nb Nb O O O O Nb Nb O O O O O O Nb Nb O O O O Nb Nb O O O O O O Nb Nb O O O O Nb Nb O O O O O O Nb Nb O O O O Nb Nb O O O O O O Nb Nb O O O O Nb Nb O O O O O O Nb Nb O O O O Nb Nb O O O O O O Nb Nb O O O O Nb Nb O O O O O O Nb Nb O O O La Al O O O La Al O O O La Al O O O La Al O O O La Al O O O La Al O O O La Al O O O La Al O O O La Al O O O La Al O O O La Al O O O La Al O O O La Al O O O La Al O O O La Al O O O La Al O O O La Al O O O La Al O O O La Al O O O La Al O O O La Al O O O La Al O O O La Al O O O La Al O O O La Al O O O La Al O O O La Al O O O La Al O O", "substrate_atoms": 126, "positions_from_the_learned_potential_A": [[-9.59, 5.12, 6.7], [-5.01, 2.35, 6.7], [-8.66, 3.54, 7.5], [-5.95, 0.77, 7.5], [-7.41, 2.12, 7.48], [-7.2, 4.9, 7.48], [-5.38, 0.87, 9.29], [-9.22, 3.64, 9.29], [-7.02, 2.78, 10.63], [-7.58, 0.01, 10.63], [-6.05, 1.32, 11.03], [-8.55, 4.09, 11.03], [-5.22, 4.97, 11.83], [-9.38, 2.2, 11.83], [-6.95, 1.14, 12.92], [-7.65, 3.91, 12.92], [-6.13, 4.81, 13.74], [-8.48, 2.03, 13.74], [-5.14, 3.34, 14.12], [-9.46, 0.57, 14.12], [-7.79, 2.5, 15.46], [-6.82, 5.27, 15.46], [-9.46, 4.43, 16.8], [-5.14, 1.66, 16.8], [-8.48, 2.97, 17.18], [-6.13, 0.19, 17.18], [-7.65, 1.09, 18.0], [-6.95, 3.86, 18.0], [-9.37, 2.76, 19.1], [-5.21, 0.07, 19.11], [-8.53, 0.92, 19.95], [-6.05, 3.67, 19.82], [-7.57, 4.98, 20.31], [-6.96, 2.18, 20.27], [-5.32, 4.07, 21.47], [-8.85, 1.28, 21.86], [-6.33, 5.29, 23.64], [-6.55, 2.36, 23.22], [-5.3, 3.78, 23.36], [-7.84, 0.9, 23.43], [-3.97, 0.99, 25.11], [-9.24, 5.03, 23.9], [-4.73, 5.12, 6.7], [-0.14, 2.35, 6.7], [-3.79, 3.54, 7.5], [-1.09, 0.77, 7.5], [-2.54, 2.12, 7.48], [-2.33, 4.9, 7.48], [-0.51, 0.87, 9.29], [-4.36, 3.64, 9.29], [-2.15, 2.78, 10.63], [-2.72, 0.01, 10.63], [-1.18, 1.32, 11.03], [-3.68, 4.09, 11.03], [-0.35, 4.97, 11.83], [-4.52, 2.2, 11.83], [-2.08, 1.14, 12.92], [-2.79, 3.91, 12.92], [-1.26, 4.81, 13.74], [-3.61, 2.03, 13.74], [-0.28, 3.34, 14.12], [-4.59, 0.57, 14.12], [-2.92, 2.5, 15.46], [-1.95, 5.27, 15.46], [-4.59, 4.43, 16.8], [-0.28, 1.66, 16.8], [-3.61, 2.97, 17.18], [-1.26, 0.19, 17.18], [-2.79, 1.09, 18.0], [-2.08, 3.86, 18.0], [-4.48, 2.78, 19.08], [-0.36, 0.03, 19.09], [-3.69, 0.97, 19.95], [-1.18, 3.71, 19.88], [-2.74, 5.04, 20.26], [-2.12, 2.23, 20.29], [-0.64, 4.25, 21.63], [-4.06, 1.48, 21.86], [-1.53, 5.54, 24.11], [-1.85, 2.46, 23.45], [-0.7, 3.87, 23.5], [-3.13, 0.85, 23.43], [-13.49, 3.34, 23.42], [-3.54, 4.65, 23.0], [-14.46, 5.12, 6.7], [-9.88, 2.35, 6.7], [-13.53, 3.54, 7.5], [-10.82, 0.77, 7.5], [-12.27, 2.12, 7.48], [-12.07, 4.9, 7.48], [-10.25, 0.87, 9.29], [-14.09, 3.64, 9.29], [-11.89, 2.78, 10.63], [-12.45, 0.01, 10.63], [-10.92, 1.32, 11.03], [-13.42, 4.09, 11.03], [-10.09, 4.97, 11.83], [-14.25, 2.2, 11.83], [-11.82, 1.14, 12.92], [-12.52, 3.91, 12.92], [-11.0, 4.81, 13.74], [-13.35, 2.03, 13.74], [-10.01, 3.34, 14.12], [-14.33, 0.57, 14.12], [-12.66, 2.5, 15.46], [-11.68, 5.27, 15.46], [-14.33, 4.43, 16.8], [-10.01, 1.66, 16.8], [-13.35, 2.97, 17.18], [-11.0, 0.19, 17.18], [-12.52, 1.09, 18.0], [-11.82, 3.86, 18.0], [-14.24, 2.8, 19.11], [-10.06, 0.03, 19.15], [-13.42, 0.89, 19.88], [-10.91, 3.66, 19.92], [-12.44, 4.96, 20.26], [-11.88, 2.18, 20.39], [-10.16, 3.9, 21.61], [-14.03, 1.28, 21.65], [-11.92, 5.4, 22.82], [-11.11, 2.21, 23.64], [-10.81, 4.11, 23.45], [-12.89, 1.5, 23.17], [-8.06, 1.38, 25.19], [-13.71, 0.78, 24.59], [-0.43, 4.24, 43.7], [-13.21, 5.26, 42.72], [-0.43, 2.7, 42.69], [-13.21, 2.29, 42.9], [-0.43, 1.07, 41.45], [-0.43, 3.75, 41.2], [-13.21, 2.4, 39.99], [-0.43, 5.22, 40.0], [-13.21, 5.26, 40.02], [-0.43, 3.88, 38.61], [-0.43, 1.09, 38.69], [-13.21, 5.22, 37.32], [-0.43, 2.45, 37.32], [-13.21, 2.45, 37.32], [-0.43, 1.06, 35.98], [-0.43, 3.83, 35.98], [-13.21, 2.45, 34.64], [-0.43, 5.22, 34.64], [-13.21, 5.22, 34.64], [-0.43, 3.83, 33.29], [-0.43, 1.06, 33.29], [-13.21, 5.22, 31.95], [-0.43, 2.45, 31.95], [-13.21, 2.45, 31.95], [-0.49, 1.12, 30.54], [-0.38, 3.91, 30.69], [-13.18, 2.43, 29.33], [-0.43, 5.19, 29.29], [-13.23, 5.39, 29.28], [-0.36, 3.73, 28.09], [-0.53, 0.93, 27.69], [-13.2, 5.24, 26.62], [-0.4, 2.54, 26.7], [-13.17, 2.34, 26.67], [-0.37, 3.89, 25.5], [-4.08, 4.24, 43.7], [-2.26, 5.26, 42.72], [-4.08, 2.7, 42.69], [-2.25, 2.29, 42.9], [-4.08, 1.07, 41.45], [-4.08, 3.75, 41.2], [-2.26, 2.4, 39.99], [-4.08, 5.22, 40.0], [-2.25, 5.26, 40.02], [-4.08, 3.88, 38.61], [-4.08, 1.09, 38.69], [-2.26, 5.22, 37.32], [-4.08, 2.45, 37.32], [-2.26, 2.45, 37.32], [-4.08, 1.06, 35.98], [-4.08, 3.83, 35.98], [-2.26, 2.45, 34.64], [-4.08, 5.22, 34.64], [-2.26, 5.22, 34.64], [-4.08, 3.83, 33.29], [-4.08, 1.06, 33.29], [-2.26, 5.22, 31.95], [-4.08, 2.45, 31.95], [-2.26, 2.45, 31.95], [-4.03, 1.02, 30.63], [-4.09, 3.8, 30.57], [-2.31, 2.43, 29.24], [-4.07, 5.21, 29.25], [-2.25, 5.11, 29.26], [-4.12, 3.86, 27.83], [-3.93, 1.05, 27.91], [-2.28, 5.11, 26.56], [-4.11, 2.4, 26.51], [-2.25, 2.54, 26.58], [-4.49, 3.62, 25.11], [-7.73, 4.24, 43.7], [-5.91, 5.26, 42.72], [-7.73, 2.7, 42.69], [-5.9, 2.29, 42.9], [-7.73, 1.07, 41.45], [-7.73, 3.75, 41.2], [-5.91, 2.4, 39.99], [-7.73, 5.22, 40.0], [-5.91, 5.26, 40.02], [-7.73, 3.88, 38.61], [-7.73, 1.09, 38.69], [-5.91, 5.22, 37.32], [-7.73, 2.45, 37.32], [-5.91, 2.45, 37.32], [-7.73, 1.06, 35.98], [-7.73, 3.83, 35.98], [-5.91, 2.45, 34.64], [-7.73, 5.22, 34.64], [-5.91, 5.22, 34.64], [-7.73, 3.83, 33.29], [-7.73, 1.06, 33.29], [-5.91, 5.22, 31.95], [-7.73, 2.45, 31.95], [-5.91, 2.45, 31.95], [-7.74, 1.1, 30.59], [-7.69, 3.91, 30.72], [-5.91, 2.39, 29.24], [-7.74, 5.19, 29.29], [-5.89, 5.31, 29.26], [-7.67, 3.67, 28.18], [-7.85, 0.95, 27.89], [-5.92, 5.25, 26.58], [-7.73, 2.55, 26.61], [-5.92, 2.16, 26.75], [-7.57, 4.09, 25.71], [-11.38, 4.24, 43.7], [-9.56, 5.26, 42.72], [-11.38, 2.7, 42.69], [-9.56, 2.29, 42.9], [-11.38, 1.07, 41.45], [-11.38, 3.75, 41.2], [-9.56, 2.4, 39.99], [-11.38, 5.22, 40.0], [-9.56, 5.26, 40.02], [-11.38, 3.88, 38.61], [-11.38, 1.09, 38.69], [-9.56, 5.22, 37.32], [-11.38, 2.45, 37.32], [-9.56, 2.45, 37.32], [-11.38, 1.06, 35.98], [-11.38, 3.83, 35.98], [-9.56, 2.45, 34.64], [-11.38, 5.22, 34.64], [-9.56, 5.22, 34.64], [-11.38, 3.83, 33.29], [-11.38, 1.06, 33.29], [-9.56, 5.22, 31.95], [-11.38, 2.45, 31.95], [-9.56, 2.45, 31.95], [-11.37, 1.09, 30.6], [-11.46, 3.88, 30.67], [-9.53, 2.44, 29.26], [-11.38, 5.24, 29.28], [-9.57, 5.14, 29.35], [-11.51, 3.85, 28.07], [-11.31, 1.05, 27.83], [-9.43, 5.21, 26.49], [-11.39, 2.66, 26.72], [-9.61, 2.63, 26.73], [-11.38, 4.15, 25.42]], "relaxed_positions_A": [[-9.59, 5.12, 6.7], [-5.01, 2.35, 6.7], [-8.66, 3.54, 7.5], [-5.95, 0.77, 7.5], [-7.41, 2.12, 7.48], [-7.2, 4.9, 7.48], [-5.38, 0.87, 9.29], [-9.22, 3.64, 9.29], [-7.02, 2.78, 10.63], [-7.58, 0.01, 10.63], [-6.05, 1.32, 11.03], [-8.55, 4.09, 11.03], [-5.22, 4.97, 11.83], [-9.38, 2.2, 11.83], [-6.95, 1.14, 12.92], [-7.65, 3.91, 12.92], [-6.13, 4.81, 13.74], [-8.48, 2.03, 13.74], [-5.14, 3.34, 14.12], [-9.46, 0.57, 14.12], [-7.79, 2.5, 15.46], [-6.82, 5.27, 15.46], [-9.46, 4.43, 16.8], [-5.14, 1.66, 16.8], [-8.48, 2.97, 17.18], [-6.13, 0.19, 17.18], [-7.65, 1.09, 18.0], [-6.95, 3.86, 18.0], [-9.37, 2.76, 19.1], [-5.21, 0.07, 19.11], [-8.54, 0.93, 19.96], [-6.04, 3.69, 19.84], [-7.56, 4.99, 20.3], [-6.96, 2.18, 20.26], [-5.3, 4.05, 21.48], [-8.87, 1.3, 21.84], [-6.36, 5.32, 23.62], [-6.57, 2.37, 23.22], [-5.33, 3.8, 23.4], [-7.86, 0.93, 23.43], [-3.94, 1.01, 25.12], [-9.26, 5.05, 23.89], [-4.73, 5.12, 6.7], [-0.14, 2.35, 6.7], [-3.79, 3.54, 7.5], [-1.09, 0.77, 7.5], [-2.54, 2.12, 7.48], [-2.33, 4.9, 7.48], [-0.51, 0.87, 9.29], [-4.36, 3.64, 9.29], [-2.15, 2.78, 10.63], [-2.72, 0.01, 10.63], [-1.18, 1.32, 11.03], [-3.68, 4.09, 11.03], [-0.35, 4.97, 11.83], [-4.52, 2.2, 11.83], [-2.08, 1.14, 12.92], [-2.79, 3.91, 12.92], [-1.26, 4.81, 13.74], [-3.61, 2.03, 13.74], [-0.28, 3.34, 14.12], [-4.59, 0.57, 14.12], [-2.92, 2.5, 15.46], [-1.95, 5.27, 15.46], [-4.59, 4.43, 16.8], [-0.28, 1.66, 16.8], [-3.61, 2.97, 17.18], [-1.26, 0.19, 17.18], [-2.79, 1.09, 18.0], [-2.08, 3.86, 18.0], [-4.48, 2.78, 19.08], [-0.36, 0.03, 19.08], [-3.7, 0.98, 19.96], [-1.17, 3.72, 19.89], [-2.72, 5.05, 20.27], [-2.12, 2.24, 20.28], [-0.61, 4.25, 21.62], [-4.07, 1.47, 21.85], [-1.5, 5.57, 24.06], [-1.85, 2.48, 23.46], [-0.68, 3.89, 23.51], [-3.11, 0.87, 23.43], [-13.45, 3.37, 23.4], [-3.57, 4.67, 23.04], [-14.46, 5.12, 6.7], [-9.88, 2.35, 6.7], [-13.53, 3.54, 7.5], [-10.82, 0.77, 7.5], [-12.27, 2.12, 7.48], [-12.07, 4.9, 7.48], [-10.25, 0.87, 9.29], [-14.09, 3.64, 9.29], [-11.89, 2.78, 10.63], [-12.45, 0.01, 10.63], [-10.92, 1.32, 11.03], [-13.42, 4.09, 11.03], [-10.09, 4.97, 11.83], [-14.25, 2.2, 11.83], [-11.82, 1.14, 12.92], [-12.52, 3.91, 12.92], [-11.0, 4.81, 13.74], [-13.35, 2.03, 13.74], [-10.01, 3.34, 14.12], [-14.33, 0.57, 14.12], [-12.66, 2.5, 15.46], [-11.68, 5.27, 15.46], [-14.33, 4.43, 16.8], [-10.01, 1.66, 16.8], [-13.35, 2.97, 17.18], [-11.0, 0.19, 17.18], [-12.52, 1.09, 18.0], [-11.82, 3.86, 18.0], [-14.24, 2.8, 19.11], [-10.06, 0.03, 19.14], [-13.42, 0.91, 19.88], [-10.9, 3.67, 19.94], [-12.44, 4.97, 20.25], [-11.89, 2.19, 20.39], [-10.16, 3.92, 21.6], [-14.06, 1.3, 21.64], [-11.91, 5.43, 22.76], [-11.08, 2.24, 23.58], [-10.84, 4.14, 23.48], [-12.87, 1.52, 23.15], [-8.05, 1.38, 25.2], [-13.67, 0.8, 24.56], [-0.43, 4.26, 43.75], [-13.21, 5.27, 42.76], [-0.43, 2.71, 42.73], [-13.2, 2.31, 42.95], [-0.42, 1.09, 41.49], [-0.43, 3.76, 41.25], [-13.21, 2.42, 40.03], [-0.43, 5.23, 40.05], [-13.2, 5.28, 40.06], [-0.42, 3.9, 38.65], [-0.43, 1.11, 38.73], [-13.2, 5.24, 37.36], [-0.43, 2.47, 37.36], [-13.2, 2.47, 37.36], [-0.43, 1.08, 36.02], [-0.43, 3.85, 36.02], [-13.2, 2.47, 34.68], [-0.43, 5.24, 34.68], [-13.2, 5.24, 34.68], [-0.43, 3.85, 33.34], [-0.43, 1.08, 33.34], [-13.2, 5.24, 31.99], [-0.43, 2.47, 31.99], [-13.2, 2.47, 31.99], [-0.49, 1.14, 30.57], [-0.37, 3.92, 30.7], [-13.18, 2.46, 29.37], [-0.43, 5.21, 29.32], [-13.22, 5.42, 29.3], [-0.34, 3.78, 28.09], [-0.54, 0.96, 27.7], [-13.2, 5.27, 26.67], [-0.4, 2.57, 26.72], [-13.17, 2.36, 26.68], [-0.36, 3.9, 25.48], [-4.08, 4.26, 43.75], [-2.25, 5.27, 42.76], [-4.08, 2.71, 42.73], [-2.25, 2.31, 42.95], [-4.08, 1.09, 41.49], [-4.08, 3.76, 41.25], [-2.26, 2.42, 40.03], [-4.08, 5.23, 40.05], [-2.25, 5.28, 40.06], [-4.08, 3.9, 38.65], [-4.08, 1.11, 38.73], [-2.25, 5.24, 37.36], [-4.08, 2.47, 37.36], [-2.25, 2.47, 37.36], [-4.08, 1.08, 36.02], [-4.08, 3.85, 36.02], [-2.25, 2.47, 34.68], [-4.08, 5.24, 34.68], [-2.25, 5.24, 34.68], [-4.08, 3.85, 33.34], [-4.08, 1.08, 33.34], [-2.25, 5.24, 31.99], [-4.08, 2.47, 31.99], [-2.25, 2.47, 31.99], [-4.02, 1.05, 30.65], [-4.1, 3.82, 30.6], [-2.3, 2.46, 29.28], [-4.07, 5.23, 29.27], [-2.24, 5.12, 29.27], [-4.13, 3.89, 27.84], [-3.92, 1.07, 27.92], [-2.28, 5.13, 26.59], [-4.11, 2.43, 26.53], [-2.25, 2.59, 26.6], [-4.51, 3.64, 25.13], [-7.73, 4.26, 43.75], [-5.9, 5.27, 42.76], [-7.73, 2.71, 42.73], [-5.9, 2.31, 42.95], [-7.73, 1.09, 41.49], [-7.73, 3.76, 41.25], [-5.91, 2.42, 40.03], [-7.73, 5.23, 40.05], [-5.9, 5.28, 40.06], [-7.73, 3.9, 38.65], [-7.73, 1.11, 38.73], [-5.9, 5.24, 37.36], [-7.73, 2.47, 37.36], [-5.9, 2.47, 37.36], [-7.73, 1.08, 36.02], [-7.73, 3.85, 36.02], [-5.9, 2.47, 34.68], [-7.73, 5.24, 34.68], [-5.9, 5.24, 34.68], [-7.73, 3.85, 33.34], [-7.73, 1.08, 33.34], [-5.9, 5.24, 31.99], [-7.73, 2.47, 31.99], [-5.9, 2.47, 31.99], [-7.74, 1.12, 30.61], [-7.69, 3.92, 30.74], [-5.91, 2.42, 29.28], [-7.73, 5.21, 29.32], [-5.89, 5.34, 29.27], [-7.67, 3.71, 28.17], [-7.86, 0.97, 27.9], [-5.92, 5.27, 26.61], [-7.73, 2.56, 26.62], [-5.92, 2.17, 26.77], [-7.56, 4.09, 25.69], [-11.38, 4.26, 43.75], [-9.55, 5.27, 42.76], [-11.38, 2.71, 42.73], [-9.55, 2.31, 42.95], [-11.38, 1.09, 41.49], [-11.38, 3.76, 41.25], [-9.56, 2.42, 40.03], [-11.38, 5.23, 40.05], [-9.55, 5.28, 40.06], [-11.38, 3.9, 38.65], [-11.38, 1.11, 38.73], [-9.55, 5.24, 37.36], [-11.38, 2.47, 37.36], [-9.55, 2.47, 37.36], [-11.38, 1.08, 36.02], [-11.38, 3.85, 36.02], [-9.55, 2.47, 34.68], [-11.38, 5.24, 34.68], [-9.55, 5.24, 34.68], [-11.38, 3.85, 33.34], [-11.38, 1.08, 33.34], [-9.55, 5.24, 31.99], [-11.38, 2.47, 31.99], [-9.55, 2.47, 31.99], [-11.36, 1.11, 30.62], [-11.46, 3.89, 30.68], [-9.52, 2.47, 29.3], [-11.38, 5.26, 29.31], [-9.57, 5.15, 29.36], [-11.52, 3.88, 28.07], [-11.3, 1.06, 27.84], [-9.42, 5.21, 26.54], [-11.39, 2.68, 26.76], [-9.61, 2.66, 26.73], [-11.39, 4.17, 25.41]], "largest_force_eV_per_A": 0.053}, "notes_on_the_results": {"warnings": ["Alone, the slab of Nb₂O₅ has states deep in its gap, as a face that isn't fully reconstructed does. Its bare levels, the dipole and the work may therefore be far from a real surface's, and so may the line-up where the crystals hardly bond.", "LaAlO₃'s bare levels, and so the dipole, are those of its partly filled plane, and may be far from a real surface's. So may the line-up, where the crystals hardly bond.", "The joined cell has rearranged, moving an atom of O in Nb₂O₅ by 2.7 Å, and another search could end elsewhere.", "The crystals have begun to react or mix, and the values include that. These atoms have lost at least half of their shortest bonds to their own crystal, and are bonded to the other: 2 O of Nb₂O₅ (from Nb to Al) and 1 O of Nb₂O₅ (from Nb to La)."]}, "run_times": ["structure search with the learned potential PET-MAD and D3 (266 atoms): 1,222 s on 16 vCPUs (AMD EPYC).", "r²SCAN+rVV10 potentials and edges of a bulk crystal in our DFT code, 2 runs (5 to 14 atoms): 4 to 8 s each on 16 vCPUs (AMD EPYC, Intel Xeon).", "HSE06 band edges of a bulk crystal in our DFT code, 2 runs (5 to 14 atoms): 5 to 19 s each on 16 vCPUs (AMD EPYC, Intel Xeon).", "r²SCAN+rVV10 relaxation of a slab in our DFT code, 3 runs (126 to 266 atoms): 151 to 4,120 s each on 16 vCPUs (AMD EPYC, Intel Xeon).", "r²SCAN+rVV10 single point of a slab in our DFT code, 3 runs (126 to 266 atoms): 70 to 332 s each on 16 vCPUs (Intel Xeon)."]}